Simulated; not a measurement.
{"formula": "Ca3Ni4Ga7", "space_group": "C2/m", "property": "orbital make-up of the electronic states", "method": {"name": "r²SCAN, with Löwdin's projections of the states", "program": "our DFT code", "known_error": "In our tests on 61 crystals, our DFT code and VASP agreed within 0.05 eV on a centre and 1 point on a share nine times in ten, but another choice of orbitals often changes a share by 10 to 60% of itself, and typically moves a centre by 0.1 eV, or by 0.3 for an early metal's d and 0.7 for a metal's p."}, "notes": ["Our DFT code projects the states on free atoms' orbitals, made orthogonal by Löwdin's method, and our own script averages over energy, so counts and shares are approximate.", "A shell's centre is the mean energy of the middle 80% of its filled states, over all its element's atoms, and its marks are the means around their 10% and 90% points. Its count includes its share of the bonds, so a formally empty shell has one too.", "Energies are from the Fermi level, and states are counted down to −12 eV, or −17 for Ga 4s and Ga 4p. A shell may have gaps between its marks, so its centre is a mean and needn't be a level. Weight in a distant band can pull a mark far out, and the centre too.", "Densities of states are of both spins, and are converged to about 5%, except beside narrow peaks and in dips. Those at the Fermi level are averaged over about 0.1 eV, so beside a steep edge they take in its tail.", "The rest of the states lies in shells that aren't named, such as most elements' outer s, or in no orbital, as between the atoms. Most metals' empty p shells aren't projected on, so their neighbours' counts and shares take in part of that weight.", "The empty d shell of Ca is projected on for the shares, and not for the counts.", "The d shell of Ca is wide enough to take in part of the neighbours' states, so its weight at the Fermi level can be too high."], "structure": {"cell": {"a": 15.141, "b": 4.137, "c": 9.036, "beta": 124.06}, "sites": [["Ca", "2a", 0, 0, 0], ["Ca", "4i", 0.3071, 0, 0.3017], ["Ni", "4i", 0.1175, 0, 0.8342], ["Ni", "4i", 0.3357, 0, 0.7054], ["Ga", "2c", 0, 0, 0.5], ["Ga", "4i", 0.1536, 0, 0.4184], ["Ga", "4i", 0.3194, 0, 0.9717], ["Ga", "4i", 0.4989, 0, 0.719]], "relaxed_in": "r²SCAN", "starting_structure": "a guess, made by putting other elements into a known structure and scaling its cell"}, "values": {"filled_shells": {"Ni 3d": {"electrons_per_atom": 9.0, "centre_eV": -1.76, "lower_mark_eV": -2.8, "upper_mark_eV": -0.9}, "Ga 4s": {"electrons_per_atom": 1.3, "centre_eV": -6.46, "lower_mark_eV": -9.3, "upper_mark_eV": -2.3}, "Ga 4p": {"electrons_per_atom": 2.4, "centre_eV": -3.1, "lower_mark_eV": -7.4, "upper_mark_eV": -0.5}}, "states_at_the_fermi_level_per_eV_per_atom": 0.43, "mean_states_per_eV_per_atom_in_ranges_from_the_fermi_level": {"−1.5 to 0 eV": 0.78, "−0.3 to 0 eV": 0.49, "0 to 0.3 eV": 0.43, "0 to 1.5 eV": 0.37}, "shares_at_the_fermi_level_percent": {"Ga 4p": 41, "Ni 3d": 33, "Ca 3d": 15, "Ga 4s": 5, "the rest": 6}, "states_at_the_fermi_level_per_eV_per_atom_of_its_element": {"Ca 3d": 0.29, "Ni 3d": 0.5, "Ga 4s": 0.039, "Ga 4p": 0.35}}, "ground_state": {"method": "r²SCAN", "program": "our DFT code", "energy_above_hull_meV_per_atom": 87, "magnetic_order": "none"}, "notes_on_the_results": {"notes": ["Within 1.5 eV of the Fermi level the density of states, per eV and atom and averaged over about 0.1 eV, is highest (2.25) at the lower end of that range. Within 1.5 eV of the Fermi level it is lowest (0.30) at +1.25 eV."]}, "run_times": {"this_property": ["Our DFT code, r²SCAN single point with density of states, 2 runs (14 atoms, 10×10×10 k-mesh, 18×18×18 k-mesh for the density of states): 2.9 to 7.6 min each on 16 vCPUs.", "Of these, the runs added for the analysis of the shells (methods run: r²SCAN) used 2.0 vCPU-hours.", "Of these, the runs added for the analysis of the Fermi level (methods run: r²SCAN) used 46 vCPU-minutes.", "A calculation may also rest on runs that weren't added for it."]}}